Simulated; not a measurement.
{"film": "amorphous InGaZnO₄ (cooled at 3 K/ps)", "defect": "one added O", "series": "Added O atoms in amorphous InGaZnO₄ (cooled at 3 K/ps), from site to site", "method": "Plane-wave PAW DFT in our DFT code, at the one k-point (¼, ¼, ¼) and at the film's own fixed lattice. r²SCAN found the structures, with the middle of a smooth cutoff at 330 eV in the searches and then at 540 eV. HSE06, DD-PBE0 and HISS are single points at those structures, at 510 eV. DD-PBE0 has 1/ε∞ = 0.275 of exact exchange, by the film's calculated ε∞, and HISS is a double range-separated hybrid. An even number of electrons was relaxed without spin, and then tested for a lower magnetic state in r²SCAN, but in the hybrids only at a peroxide's saddles with a narrow gap. \"HSE06, relaxed\" is no single point, but has each structure converged again in HSE06. At each charge DFT relaxed starting structures about the site. Where a first round of those gave a form of the wanted sort, with an even number of electrons, a learned potential proposed more. The lowest form of that sort was taken, which needn't be the lowest in the cell. Where hops were searched, it then settled, step by step, into any lower minimum that it reaches with its charge kept, either over less than 0.2 eV or, if that minimum is no hop away, by a way no higher than its lowest hop. The film wasn't annealed about it. At −2 the added O is an oxide ion like the rest, and is taken to be the one that is left over when all O are matched to the perfect film's sites by the least movement. At 0 two O are bonded, as a peroxide. The first starts lay within about 3.5 Å of the chosen O, and were followed wherever they relaxed to. The charge −1, which has one hole within 4.2 Å of the added O, was searched from their forms. A single hole counts as trapped if two atoms have at least 0.45 of its spin in r²SCAN, by Hirshfeld's moments. r²SCAN tends to spread a hole, and to distort the film too little about it. It may find none where a hybrid would, and the hybrids' single points may bind one too weakly. That, or a missed form, would make the correlation energy U too low. So a hole was also relaxed in HSE06 directly, with the metals pushed back from one O near the defect, and the spin set there. It began from r²SCAN's lowest minimum, or from the form with no hole, and r²SCAN's starts may include its result. In \"HSE06, relaxed\", levels and comparisons between sites take the lower of the two forms, unless that hole went over 4.2 Å away. Where it's over 0.1 eV the lower, those comparisons leave out the other methods' values that involve this charge, as a film's means always do. They leave out those values in every method where HSE06's hole didn't stay at the defect, and r²SCAN's lies over 0.2 eV above one that spread or went elsewhere. A hop moves the defect by over 1.5 Å, or changes which anions are bonded to each other. It keeps its charge all the way, and in r²SCAN has a barrier back of at least 0.15 eV. Ways on which the charge leaves for a band weren't aimed at, and don't count. An oxide ion often moves by pushing on the next, so any O within 3 Å of it may make that move. But where the spare's own place moves no more than 1.5 Å, it's called a rearrangement, and isn't ranked among the ion's hops. A peroxide's paths were searched without spin, so a lower one on which its two holes part would be missed. A hop's barrier is r²SCAN's highest saddle over the start, with no zero-point energy or correction for images. Where it has several, those within 0.1 eV of that one were tested too, and some lower ones, as where its prefactor is large. So was every saddle at which a peroxide's bond is over 1.6 Å long, or shared with a third O, as the hybrids raise those. Its rate adds the waiting time over any of them that lengthens the wait by a quarter or more in some method. An untested one may still be the slowest. A rate is along that one way, and counts no time in any minimum but the start. A hop's end may fall further. A single hop may be undone, so these aren't the activation energies of diffusion. Climbing-image nudged elastic bands (NEBs) ran towards the likeliest neighbouring minima. A saddle was sought at each hump, and any that converged was relaxed down both sides, until saddles, or NEBs with no hump, joined the two ends, or a few rounds had run. The lowest hops found are given, with each sort of end in turn. Rates are from harmonic transition-state theory with quantum modes and no thermal expansion, times Skodje and Truhlar's tunnelling factor for a parabolic barrier. A prefactor is one saddle's rate divided by exp(−barrier/kT), so it includes the zero-point energy, which the barrier leaves out. Every method's rate has r²SCAN's prefactor, in which any other mode within 15 cm⁻¹ of zero counts as 15. The modes are the whole cell's, at the lower cutoff. Structures and charges are r²SCAN's. A way that was still unjoined after a few rounds of NEBs was dropped, unless those put it under every joined hop, in which case more were run. In, Ga and Zn count as bonded to O, F or N within 2.65, 2.35 and 2.5 Å, and to Cl within 0.35 more. Two anions are bonded within 2.1 Å, or 2.3 with Cl. A metal's count of O leaves out an added O₂. Its bond to O is broken or made if it passes that length by 0.15 Å on both sides.", "film's_making": "The film is modelled by 8 cubic, periodic and stoichiometric cells of 168 atoms, with no surface and no hydrogen of their own. A learned potential cooled each from a melt, at 3 K/ps from 1,900 to 700 K, at no pressure. r²SCAN relaxed the cells to zero pressure, though a cube keeps a shear stress of about 1 GPa, and aged them: it put a vacancy (neutral, and +2) or a proton at each O, or a hydride beside each metal atom, relaxed, undid that and relaxed again, and kept any form that was over 0.04 eV lower with no O–O or metal–metal bond. A wider search can still find lower ones. A sputtered or ALD film isn't made so, and its structure may differ.", "known_errors": "At 14 sites of seven such defects in two compositions, r²SCAN's search was repeated with about twice the starts and paths. Two, of F and Cl in an O's place, found lower starts and hadn't ended. Of the others' 14 lowest barriers, eight stayed within 0.05 eV, and six fell, by 3 to 23%, so a lower hop is often missed. Converged again in cells four times as large, in r²SCAN at the lower cutoff, 13 barriers moved by 0.06 eV (root mean square; 4% of their mean), and one of them by about 20%. Another, which moves 26 atoms, didn't converge there. At the same structures, 94 r²SCAN barriers, none of them O₂'s, differed in VASP by 0.05 eV (root mean square; 4% of their mean), and the oxide ion's by 9%. Against the RPA at the same structures, 131 barriers of F, Cl, N₂ and the oxide ion differed by 8% in r²SCAN, 4% in HSE06, 5% in DD-PBE0 and 14% in HISS (root mean squares, over their mean of 1.3 eV). But 31 of a peroxide were on average 5% under the RPA's in r²SCAN, and 28% over it in HSE06, 33% in DD-PBE0 and 55% in HISS. These defects' prefactors weren't tested, and nor was the harmonic approximation.", "lab_check": "We know of no measured barrier or rate that is surely this defect's, so these values are unchecked.", "cell": {"atoms": "In24 Ga24 Zn24 O96", "side_Å": 12.9, "film's_density_g/cm³": 5.88}, "site": "cell 6, site 88, an O that was chosen at random, apart from its cell's others", "charges": [{"charge": "−2", "start": {"it_is": "an oxide ion", "its_anions": [{"atom": "O", "its_metals_(and_how_many_O_each_has)": "Ga at 2.00 Å (5 O), Ga at 2.01 Å (5 O), In at 2.13 Å (5 O), In at 2.28 Å (6 O)", "Bader_charge_e": -1.32}]}, "other_charges'_lowest_forms,_with_electrons_at_the_conduction_edge": {"0": {"away_Å": 2.1, "over_this_start,_with_that_move_but_no_barrier_eV": {"r²SCAN": 1.44, "HSE06": 1.78, "DD-PBE0": 2.59, "HISS": 2.58, "HSE06, relaxed": 1.83}}, "−1": {"away_Å": 3.0, "over_this_start,_with_that_move_but_no_barrier_eV": {"r²SCAN": 1.06, "HSE06": 1.37, "DD-PBE0": 1.76, "HISS": 1.75, "HSE06, relaxed": 1.4}}}, "search": "22 relaxations at neighbouring places, 22 NEBs and 19 saddles, some of which may be the same", "hops": [{"hop": "the spare oxide ion moves on", "the_spare's_place_moves,_whichever_O_takes_it,_by_Å": 3.63, "saddles_on_the_way": 1, "film's_change": {"furthest_move": "O by 1.52 Å", "move_over_0.5_Å": "12 O and 1 Zn", "bonds_broken": "2 In–O, 1 Ga–O and 5 Zn–O", "bonds_made": "2 In–O, 1 Ga–O and 3 Zn–O"}, "saddle": {"its_unstable_mode_moves_most": "O", "moving_O's_metals": "Ga at 1.89 Å (5 O), In at 2.08 Å (5 O), In at 2.16 Å (6 O)", "atoms_within_3.5_Å_of_the_moving_O_xyz": "O 0.00 0.00 0.00; Ga 0.92 1.29 -1.03; In -0.95 -0.45 1.79; In 0.85 -1.88 -0.65; O -0.89 -2.32 0.47; Ga -2.16 -1.17 -0.75; O 1.44 -0.15 -2.16; O 2.22 1.70 0.22; O -0.52 2.28 -1.57; O -0.82 -1.79 -2.19; O -2.82 -0.53 0.89; O -0.17 1.00 3.05; Zn 1.40 2.11 2.05; O 2.35 -2.14 0.88; Zn 3.25 0.24 0.99; O -2.98 0.41 -1.69", "imaginary_wavenumber_cm⁻¹": 70}, "end": {"it_is": "an oxide ion", "its_anions": [{"atom": "O", "its_metals_(and_how_many_O_each_has)": "Ga at 1.89 Å (5 O), Zn at 1.98 Å (5 O), Zn at 2.07 Å (5 O), Zn at 2.08 Å (4 O)", "Bader_charge_e": -1.3}]}, "end_over_the_start_eV": {"r²SCAN": 0.51, "HSE06": 0.57, "DD-PBE0": 0.59, "HISS": 0.61, "HSE06, relaxed": 0.56}, "barrier_eV": {"r²SCAN": 0.69, "HSE06": 0.69, "DD-PBE0": 0.7, "HISS": 0.72, "HSE06, relaxed": 0.7}, "barrier's_range_across_methods": {"eV": 0.03, "percent_of_their_mean": 4}, "repeats": [{"method": "Exact exchange with RPA correlation in our DFT code, on r²SCAN's orbitals, with a screening cutoff of 200 eV and at the same k-point and structures. The program warns of so coarse a mesh, but in one InGaZnO₄ cell a 2×2×2 one moved a level and two barriers of vacancies or H by under 0.01 eV (about 1% of a barrier).", "barrier_eV": 0.73}], "zero-point_change_eV": -0.01, "rates": {"100 °C": {"prefactor_THz": 8.6, "log10_of_the_rate_per_second": {"r²SCAN": 3.6, "HSE06": 3.6, "DD-PBE0": 3.5, "HISS": 3.3, "HSE06, relaxed": 3.5}, "range_in_decades": 0.4}, "250 °C": {"prefactor_THz": 9.0, "log10_of_the_rate_per_second": {"r²SCAN": 6.3, "HSE06": 6.3, "DD-PBE0": 6.2, "HISS": 6.1, "HSE06, relaxed": 6.2}, "range_in_decades": 0.3}, "400 °C": {"prefactor_THz": 9.1, "log10_of_the_rate_per_second": {"r²SCAN": 7.8, "HSE06": 7.8, "DD-PBE0": 7.7, "HISS": 7.6, "HSE06, relaxed": 7.7}, "range_in_decades": 0.2}}, "notes": ["Much of the cell rearranges on the way, so its barrier and prefactor may depend strongly on the cell's size."]}, {"hop": "the spare oxide ion moves on", "the_spare's_place_moves,_whichever_O_takes_it,_by_Å": 7.12, "saddles_on_the_way": 1, "film's_change": {"furthest_move": "O by 2.38 Å", "move_over_0.5_Å": "6 O, 1 Ga and 2 Zn", "bonds_broken": "3 In–O, 2 Ga–O and 4 Zn–O", "bonds_made": "4 In–O and 2 Zn–O"}, "saddle": {"its_unstable_mode_moves_most": "O", "moving_O's_metals": "Ga at 1.77 Å (4 O), In at 1.98 Å (5 O)", "atoms_within_3.5_Å_of_the_moving_O_xyz": "O 0.00 0.00 0.00; Ga -1.01 -0.95 -1.11; In 1.47 -0.52 1.23; O -1.48 0.53 -2.26; O -2.45 -1.36 -0.04; O 1.81 -2.44 0.40; O -1.00 2.94 0.11; O 1.41 2.03 -1.99; O 3.18 0.55 0.17; O 0.48 -1.86 2.64; In -2.81 -0.39 1.69; O 1.74 0.98 2.65; Zn 0.77 3.30 -0.58", "imaginary_wavenumber_cm⁻¹": 87}, "end": {"it_is": "an oxide ion", "its_anions": [{"atom": "O", "its_metals_(and_how_many_O_each_has)": "Zn at 1.98 Å (4 O), Zn at 2.09 Å (6 O), In at 2.10 Å (6 O), In at 2.21 Å (6 O)", "Bader_charge_e": -1.29}]}, "end_over_the_start_eV": {"r²SCAN": 0.54, "HSE06": 0.59, "DD-PBE0": 0.58, "HISS": 0.55}, "barrier_eV": {"r²SCAN": 1.14, "HSE06": 1.1, "DD-PBE0": 1.09, "HISS": 1.03, "HSE06, relaxed": 1.1}, "barrier's_range_across_methods": {"eV": 0.11, "percent_of_their_mean": 10}, "zero-point_change_eV": 0.04, "rates": {"100 °C": {"prefactor_THz": 0.93, "log10_of_the_rate_per_second": {"r²SCAN": -3.4, "HSE06": -2.8, "DD-PBE0": -2.7, "HISS": -1.9, "HSE06, relaxed": -2.9}, "range_in_decades": 1.5}, "250 °C": {"prefactor_THz": 1.2, "log10_of_the_rate_per_second": {"r²SCAN": 1.1, "HSE06": 1.5, "DD-PBE0": 1.6, "HISS": 2.2, "HSE06, relaxed": 1.5}, "range_in_decades": 1.1}, "400 °C": {"prefactor_THz": 1.3, "log10_of_the_rate_per_second": {"r²SCAN": 3.6, "HSE06": 3.9, "DD-PBE0": 4.0, "HISS": 4.4, "HSE06, relaxed": 3.9}, "range_in_decades": 0.8}}, "notes": ["At the end, relaxing in HSE06 led to another structure, with a move of 0.7 Å, so that has no value."]}]}, {"charge": "0", "start": {"it_is": "a peroxide ion", "bonds": ["O–O at 1.492 Å"], "its_anions": [{"atom": "O", "its_metals_(and_how_many_O_each_has)": "Ga at 2.06 Å (5 O), In at 2.37 Å (6 O), In at 2.44 Å (7 O)", "Bader_charge_e": -0.71}, {"atom": "O", "its_metals_(and_how_many_O_each_has)": "Ga at 1.86 Å (4 O), In at 2.44 Å (7 O)", "Bader_charge_e": -0.75}]}, "other_charges'_lowest_forms,_with_electrons_at_the_conduction_edge": {"−1": {"away_Å": 4.5, "over_this_start,_with_that_move_but_no_barrier_eV": {"r²SCAN": -0.38, "HSE06": -0.42, "DD-PBE0": -0.82, "HISS": -0.83, "HSE06, relaxed": -0.44}}, "−2": {"away_Å": 2.1, "over_this_start,_with_that_move_but_no_barrier_eV": {"r²SCAN": -1.44, "HSE06": -1.78, "DD-PBE0": -2.59, "HISS": -2.58, "HSE06, relaxed": -1.83}}}, "search": "36 relaxations at neighbouring places, 14 NEBs and 18 saddles, some of which may be the same", "hops": [{"hop": "the O–O bond passes to another pair of O", "saddles_on_the_way": 1, "film's_change": {"furthest_move": "O by 0.94 Å", "move_over_0.5_Å": "3 O", "bonds_broken": "1 In–O, 1 Ga–O and 1 Zn–O", "bonds_made": "1 In–O, 1 Ga–O and 1 Zn–O"}, "saddle": {"its_unstable_mode_moves_most": "O", "bonds": ["O–O at 1.850 Å", "O–O at 2.025 Å"], "its_anions": [{"atom": "O", "its_metals_(and_how_many_O_each_has)": "Ga at 1.92 Å (5 O), Ga at 2.04 Å (5 O), In at 2.28 Å (6 O)", "Bader_charge_e": -1.01}, {"atom": "O", "its_metals_(and_how_many_O_each_has)": "Ga at 2.00 Å (5 O), In at 2.34 Å (7 O), In at 2.37 Å (6 O)", "Bader_charge_e": -0.72}, {"atom": "O", "its_metals_(and_how_many_O_each_has)": "Ga at 1.81 Å (4 O), In at 2.21 Å (7 O)", "Bader_charge_e": -1.1}], "moving_O's_metals": "Ga at 2.00 Å (5 O), In at 2.34 Å (7 O), In at 2.37 Å (6 O)", "atoms_within_3.5_Å_of_the_moving_O_xyz": "O 0.00 0.00 0.00; O 1.02 -0.57 -1.43; Ga 0.96 1.33 -1.14; O -0.42 1.35 1.45; In 1.43 0.21 1.84; In -1.80 -1.50 -0.33; O 1.94 1.90 0.36; O -0.28 2.48 -1.77; Ga -2.21 1.28 1.74; O 3.01 -0.64 0.59; O -1.36 -2.30 1.65; O 0.62 -3.09 -0.02; O -2.64 0.09 -1.84; O -3.10 -0.10 0.86; In 2.37 -2.22 -0.63; O -1.13 -2.41 -2.13; Ga 0.24 -1.57 -3.03", "imaginary_wavenumber_cm⁻¹": 318}, "end": {"it_is": "a peroxide ion", "bonds": ["O–O at 1.481 Å"], "its_anions": [{"atom": "O", "its_metals_(and_how_many_O_each_has)": "Ga at 1.88 Å (4 O), Ga at 2.27 Å (5 O), In at 2.60 Å (6 O)", "Bader_charge_e": -0.76}, {"atom": "O", "its_metals_(and_how_many_O_each_has)": "In at 2.23 Å (6 O), In at 2.26 Å (6 O)", "Bader_charge_e": -0.68}]}, "end_over_the_start_eV": {"r²SCAN": 0.26, "HSE06": 0.22, "DD-PBE0": 0.21, "HISS": 0.17, "HSE06, relaxed": 0.24}, "barrier_eV": {"r²SCAN": 0.95, "HSE06": 1.38, "DD-PBE0": 1.46, "HISS": 1.77, "HSE06, relaxed": 1.39}, "barrier's_range_across_methods": {"eV": 0.82, "percent_of_their_mean": 59}, "repeats": [{"method": "Exact exchange with RPA correlation in our DFT code, on r²SCAN's orbitals, with a screening cutoff of 200 eV and at the same k-point and structures. The program warns of so coarse a mesh, but in one InGaZnO₄ cell a 2×2×2 one moved a level and two barriers of vacancies or H by under 0.01 eV (about 1% of a barrier).", "barrier_eV": 1.01}], "zero-point_change_eV": -0.05, "rates": {"100 °C": {"prefactor_THz": 27.0, "log10_of_the_rate_per_second": {"r²SCAN": 0.6, "HSE06": -5.3, "DD-PBE0": -6.3, "HISS": -10.5, "HSE06, relaxed": -5.4}, "range_in_decades": 11.1}, "250 °C": {"prefactor_THz": 21.0, "log10_of_the_rate_per_second": {"r²SCAN": 4.2, "HSE06": 0.0, "DD-PBE0": -0.7, "HISS": -3.7, "HSE06, relaxed": -0.1}, "range_in_decades": 7.9}, "400 °C": {"prefactor_THz": 19.0, "log10_of_the_rate_per_second": {"r²SCAN": 6.2, "HSE06": 2.9, "DD-PBE0": 2.4, "HISS": 0.0, "HSE06, relaxed": 2.9}, "range_in_decades": 6.2}}}], "barriers_of_the_other_hops_that_were_found,_in_r²SCAN_at_the_lower_cutoff_eV": [1.21, 1.32, 1.37, 1.61, 1.89, 2.44], "notes": ["In r²SCAN, HSE06, DD-PBE0, HISS and relaxed HSE06, another charge's lowest form lies under the top of every hop that was found, so it may sooner change its charge in a film that has free electrons. Doing so in place may take more."]}], "note_on_the_runs": "A run of rough relaxations has up to four, with the time of all and the steps of the longest.", "run_times": ["rough r²SCAN relaxations of a search, in our DFT code, 15 runs (169 atoms): 229 to 1,492 s each on 4 vCPUs (AMD EPYC, Intel Xeon).", "rough r²SCAN bands, with their saddles and descents, in our DFT code, 36 runs (169 atoms): 242 to 11,357 s each on 4 vCPUs (AMD EPYC, Intel Xeon).", "r²SCAN saddle search and single point, in our DFT code, 3 runs (169 atoms): 285 to 773 s each on 8 vCPUs (Intel Xeon).", "single points in HSE06, DD-PBE0, HISS, with the search for lower states, in our DFT code, 2 runs (169 atoms): 639 to 846 s each on 16 vCPUs (AMD EPYC).", "HSE06 saddle search and single point, in our DFT code (169 atoms): 823 s on 16 vCPUs (AMD EPYC).", "r²SCAN relaxation and single point, in our DFT code, 3 runs (169 atoms): 427 to 514 s each on 8 vCPUs (Intel Xeon).", "single points in HSE06, DD-PBE0, HISS, with the search for lower states, in our DFT code, 4 runs (169 atoms): 51 to 68 s each on one H100.", "HSE06 relaxation and single point, in our DFT code, 3 runs (169 atoms): 23 to 33 s each on one H100.", "the whole cell's rough r²SCAN force constants, by finite differences, in our DFT code, 3 runs (169 atoms): 24,196 to 25,196 s each on 4 vCPUs (Intel Xeon).", "the whole cell's rough r²SCAN force constants, by finite differences, in our DFT code, 2 runs (169 atoms): 197 to 221 s each on one H100.", "HSE06 saddle search and single point, in our DFT code, 2 runs (169 atoms): 34 to 38 s each on one H100.", "single point with r²SCAN, then the RPA, in our DFT code, 4 runs (169 atoms): 100 to 105 s each on one H100."]}